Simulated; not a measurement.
{"material": "Fm-3m TiN(100) on F-43m AlP(110)", "family": "metals on semiconductors and insulators", "design": {"substrate": "AlP", "film": "TiN", "fit": 1}, "method": "One abrupt interface between two stoichiometric slabs in vacuum, at 0 K, with the film strained to the substrate. Indices are on the axes of each space group's standard setting. Each crystal was relaxed beforehand in r²SCAN+rVV10 in VASP. The learned potential PET-MAD ranked its faces and endings, and with D3 chose the arrangement, and but for magnetic metals and some other magnets set the film's thinning and inner displacements and each slab's far face, which DFT holds as they are. r²SCAN+rVV10 in our DFT code (PAW, 480 eV, dipole correction) relaxed up to 6 Å on each side of the interface, and the same atoms of each slab alone, for up to three pairs of endings. The values are those of the pair with the highest work of separation less the cost of its two cuts, which is the potential's less what the bare slabs gain in DFT. Band edges are those of the unstrained bulk crystals in HSE06, plus any spin–orbit shift from r²SCAN in VASP, lined up by the atoms' potentials in each slab's middle, and followed to the interface along any field there.", "check_against_measurements": {"summary": "The barriers were compared with published measurements on 249 pairs, whatever face was measured and with a pair's two barriers related by its measured gap, and were 0.45 eV off for electrons and 0.53 for holes (root mean square), with the largest misses on wide gaps. Their differences between two substrates under one metal beat predicting none, though for electrons only narrowly without the gaps of over 5 eV, but those between two metals on one substrate didn't: they were 0.44 eV off against 0.38, though 70% of those measured at 0.2 eV or more had the right sign. The works were compared with those of 62 pairs, mostly from liquid drops on ceramics or glass and then raised by 28% (the median by which the solid metals' calculated surface energies exceed their liquids' measured surface tensions), and were 0.76 J/m² too high on average, most of all on nitrides, SiC and diamond, and their differences were worse than predicting none (1.04 against 0.54 J/m²). The dipole is unchecked. Where two metals' barriers were calculated to differ by 0.65 eV or more, the measured difference was typically a third of that, so a ranking of metals is the calculation's, and may not hold in real contacts. The 25 electron barriers that were calculated at 0.6 eV or less, with 1.5 eV or more for holes, were 0.5 eV too low on average. About a fifth of the library was added after this comparison: most of its magnets, ordered alloys and semimetals, every crystal of over 24 atoms, and those with Pr, Nd or a noble gas. Eleven electron barriers with those metals, seven of them Cr's, were then 0.77 eV off, or 0.43 without Cr on BN, which was 2.2 eV too low. Three more were stopped unfinished.", "properties": {"electron barrier": {"bar": "missed, with an error in a change of substrate of 0.63 eV, against a bar of 0.40 and 1.31 for predicting no change", "least_change_taken_as_resolved": "0.65 eV"}, "hole barrier": {"bar": "missed, with an error in a change of substrate of 0.80 eV, against a bar of 0.40 and 1.71 for predicting no change", "least_change_taken_as_resolved": "0.8 eV"}}, "failed": {"a barrier's change between two metals on one substrate": "an error of 0.44 eV, against a bar of 0.40 and 0.38 for predicting no change", "work of separation": "an error in a change of 1.04 J/m², against a bar of 0.45 and 0.54 for predicting no change"}}, "known_limit": "Against measurements of liquid metals on crystals with a gap, this method's works of separation did worse than predicting no change. They are those of ideal, clean faces, and can be many times the measured ones, above all on diamond, SiC and nitrides. Our DFT code often warns that a k-mesh, which is shifted off Γ, lacks the crystal's symmetry. For 107 bulk crystals with that warning, the HSE06 gaps were within 0.1 eV of VASP's. Its effect on the slabs is untested.", "warnings": ["Nothing tests how far the two crystals would react in time, or whether this interface could be grown. Other faces, endings or oxygen contents can give very different values."], "substrate": {"formula": "AlP", "space_group": "F-43m", "lattice_lengths_A": [5.464, 5.464, 5.464], "face": "(110)", "cells_in_the_ending": 1, "outer_planes_before_relaxing": "AlP, AlP at 1.9 Å", "on_the_relaxed_bare_face": "each element's outermost atom lies at a depth of 0.0 Å for P and 0.6 Å for Al", "hse06_gap_eV": 2.27, "r2scan_rvv10_gap_without_spin_orbit_coupling_eV": 1.86, "spin_orbit_coupling_included": false, "bare_ionisation_energy_eV": 6.29, "bare_electron_affinity_eV": 4.03}, "film": {"formula": "TiN", "space_group": "Fm-3m", "lattice_lengths_A": [4.233, 4.233, 4.233], "face": "(100)", "cells_in_the_ending": 1, "outer_planes_before_relaxing": "TiN, TiN at 2.1 Å", "on_the_relaxed_bare_face": "each element's outermost atom lies at a depth of 0.0 Å for N and 0.2 Å for Ti", "note": "The lattice lengths are the unstrained crystal's, and the bare levels the strained film's.", "bare_work_function_eV": 2.84}, "fit": "12 cells of TiN(100) on 5 of AlP(110), with [02-1] along [1-11], in 105.5 Å² and 244 atoms; the film is strained by +2.1% and −3.8% in the plane and +0.5% along its normal", "values": {"electron_barrier_eV": 0.71, "hole_barrier_eV": 1.55, "work_of_separation_J_per_m2": 0.74, "shortest_distance_across_A": 1.99, "interface_dipole_eV": -1.9}, "standard_errors": {}, "definitions": {"electron_barrier_eV": "The substrate's conduction edge less the Fermi level.", "hole_barrier_eV": "The Fermi level less the substrate's valence edge.", "work_of_separation_J_per_m2": "The energy to part the interface into two relaxed slabs, with the film still strained.", "shortest_distance_across_A": "The shortest distance between an atom of the substrate and one of the film.", "interface_dipole_eV": "How far joining raises the film's levels against the substrate's, from where a common vacuum level puts them."}, "search": ["the learned potential PET-MAD, with D3's dispersion, relaxed 32 placings, and has a work of separation of 0.69 J/m² for this one", "AlP ends, before relaxing and in one cell of its face, in AlP, AlP at 1.9 Å", "TiN ends, before relaxing and in one cell of its face, in TiN, TiN at 2.1 Å"], "other_endings": [], "bonding": "shortest distance across 1.99 Å (N–Al, the film's atom first); contacts within 1.17 times their covalent radii and 0.7 Å of both atoms' shortest: N–Al 0.9 per nm² at 1.99 Å, Ti–P 4.7 per nm² at 2.65–3.07 Å, Ti–Al 2.8 per nm² at 2.84–3.27 Å", "structure": {"cell_A": [[-7.727, 5.464, 0.0], [-3.863, -10.927, 0.0], [0.0, 0.0, 44.8]], "symbols": "Al P Al P Al P Al P Al P Al P Al P Al P Al P Al P Al P Al P Al P Al P Al P Al P Al P Al P Al P Al P Al P Al P Al P Al P Al P Al P Al P Al P Al P Al P Al P Al P Al P Al P Al P Al P Al P Al P Al P Al P Al P Al P Al P Al P Al P Al P Al P Al P Al P Al P Ti N Ti N Ti N Ti N Ti N Ti N Ti N Ti N Ti N Ti N Ti N Ti N Ti N Ti N Ti N Ti N Ti N Ti N Ti N Ti N Ti N Ti N Ti N Ti N Ti N Ti N Ti N Ti N Ti N Ti N Ti N Ti N Ti N Ti N Ti N Ti N Ti N Ti N Ti N Ti N Ti N Ti N Ti N Ti N Ti N Ti N Ti N Ti N Ti N Ti N Ti N Ti N Ti N Ti N Ti N Ti N Ti N Ti N Ti N Ti N Ti N Ti N Ti N Ti N Ti N Ti N Ti N Ti N Ti N Ti N Ti N Ti N", "substrate_atoms": 100, "positions_from_the_learned_potential_A": [[-5.8, -3.14, 7.54], [-7.73, -4.24, 6.93], [-7.73, -5.46, 8.95], [-5.8, -1.36, 9.05], [-5.79, -2.75, 10.98], [-7.73, -4.12, 10.94], [-7.73, -5.46, 12.89], [-5.8, -1.37, 12.89], [-5.8, -2.73, 14.82], [-7.73, -4.1, 14.82], [-7.73, -5.46, 16.75], [-5.8, -1.37, 16.75], [-5.8, -2.73, 18.69], [-7.73, -4.1, 18.69], [-7.72, -5.49, 20.56], [-5.8, -1.37, 20.63], [-5.78, -2.77, 22.53], [-7.71, -4.13, 22.53], [-7.74, -5.88, 24.04], [-5.78, -1.52, 24.54], [-5.8, 2.33, 7.54], [-7.73, 1.22, 6.93], [-7.73, 0.0, 8.95], [-5.8, 4.1, 9.05], [-5.79, 2.72, 10.98], [-7.73, 1.34, 10.94], [-7.73, 0.0, 12.89], [-9.66, -6.83, 12.89], [-5.8, 2.73, 14.82], [-7.73, 1.37, 14.82], [-7.73, 0.0, 16.75], [-9.66, -6.83, 16.75], [-5.8, 2.73, 18.69], [-7.73, 1.37, 18.69], [-7.74, -0.02, 20.56], [-9.67, -6.81, 20.61], [-5.86, 2.79, 22.54], [-7.74, 1.4, 22.49], [-7.68, -0.34, 23.96], [-5.88, 4.01, 24.54], [-1.94, -3.14, 7.54], [-3.87, -4.24, 6.93], [-3.86, -5.46, 8.95], [-1.93, -1.36, 9.05], [-1.93, -2.75, 10.98], [-3.86, -4.12, 10.94], [-3.86, -5.46, 12.89], [-1.93, -1.37, 12.89], [-1.93, -2.73, 14.82], [-3.86, -4.1, 14.82], [-3.86, -5.46, 16.75], [-1.93, -1.37, 16.75], [-1.93, -2.73, 18.69], [-3.86, -4.1, 18.69], [-3.84, -5.48, 20.56], [-1.93, -1.35, 20.64], [-1.92, -2.69, 22.59], [-3.83, -4.07, 22.5], [-3.84, -5.86, 23.93], [-1.99, -1.37, 24.54], [-5.8, -8.6, 7.54], [-3.87, 1.22, 6.93], [-3.86, 0.0, 8.95], [-5.8, -6.83, 9.05], [-5.79, -8.21, 10.98], [-3.86, 1.34, 10.94], [-3.86, 0.0, 12.89], [-5.8, -6.83, 12.89], [-5.8, -8.2, 14.82], [-3.86, 1.37, 14.82], [-3.86, 0.0, 16.75], [-5.8, -6.83, 16.75], [-5.8, -8.2, 18.69], [-3.86, 1.37, 18.69], [-3.87, 0.01, 20.58], [-5.78, -6.83, 20.6], [-5.76, -8.21, 22.51], [-3.91, 1.45, 22.49], [-3.9, -0.29, 23.96], [-5.76, -7.01, 24.53], [-9.66, -3.14, 7.54], [-3.87, -9.7, 6.93], [-3.86, -10.92, 8.95], [-9.66, -1.36, 9.05], [-9.66, -2.75, 10.98], [-3.86, -9.59, 10.94], [0.0, 0.0, 12.89], [-9.66, -1.37, 12.89], [-9.66, -2.73, 14.82], [-3.86, -9.56, 14.82], [0.0, 0.0, 16.75], [-9.66, -1.37, 16.75], [-9.66, -2.73, 18.69], [-3.86, -9.56, 18.69], [-3.87, -10.89, 20.66], [-9.66, -1.41, 20.66], [-9.66, -2.8, 22.59], [-3.87, -9.6, 22.7], [-0.04, -0.0, 24.74], [-9.58, -1.47, 24.56], [-1.03, -2.42, 37.68], [-6.82, 3.96, 37.87], [-6.82, 3.96, 35.67], [-1.03, -2.42, 35.69], [-1.03, -2.42, 33.58], [-6.82, 3.95, 33.55], [-6.82, 3.95, 31.41], [-1.03, -2.42, 31.47], [-1.01, -2.39, 29.33], [-6.82, 3.96, 29.29], [-6.73, 3.91, 27.2], [-1.0, -2.44, 27.23], [-3.92, -1.51, 37.68], [-1.99, -0.6, 37.87], [-2.0, -0.6, 35.67], [-3.92, -1.51, 35.69], [-3.93, -1.51, 33.58], [-1.99, -0.6, 33.55], [-2.0, -0.6, 31.41], [-3.93, -1.51, 31.47], [-3.92, -1.5, 29.34], [-1.99, -0.6, 29.27], [-2.05, -0.65, 27.16], [-3.93, -1.51, 27.22], [-6.82, -0.6, 37.68], [-4.89, 0.31, 37.87], [-4.89, 0.31, 35.67], [-6.82, -0.6, 35.69], [-6.83, -0.6, 33.58], [-4.89, 0.31, 33.55], [-4.89, 0.31, 31.42], [-6.83, -0.6, 31.47], [-6.84, -0.62, 29.35], [-4.9, 0.31, 29.32], [-4.91, 0.31, 27.34], [-6.86, -0.58, 27.22], [-1.99, -5.15, 37.68], [-7.79, 1.22, 37.87], [-7.79, 1.22, 35.67], [-1.99, -5.15, 35.69], [-2.0, -5.15, 33.58], [-7.79, 1.22, 33.55], [-7.79, 1.22, 31.43], [-2.0, -5.15, 31.48], [-2.0, -5.16, 29.36], [-7.79, 1.22, 29.34], [-7.8, 1.22, 27.37], [-2.0, -5.13, 27.21], [-4.89, -4.24, 37.68], [-2.96, -3.33, 37.87], [-2.96, -3.33, 35.67], [-4.89, -4.24, 35.69], [-4.89, -4.24, 33.58], [-2.96, -3.33, 33.55], [-2.97, -3.33, 31.42], [-4.89, -4.24, 31.47], [-4.9, -4.22, 29.34], [-2.95, -3.33, 29.32], [-2.95, -3.34, 27.32], [-4.89, -4.24, 27.15], [-7.79, -3.33, 37.68], [-5.85, -2.42, 37.87], [-5.86, -2.42, 35.67], [-7.79, -3.33, 35.69], [-7.79, -3.33, 33.58], [-5.86, -2.42, 33.55], [-5.86, -2.42, 31.42], [-7.79, -3.33, 31.46], [-7.79, -3.31, 29.33], [-5.86, -2.42, 29.3], [-5.86, -2.41, 27.21], [-7.81, -3.33, 27.15], [-2.96, -7.88, 37.68], [-8.75, -1.51, 37.87], [-8.76, -1.51, 35.67], [-2.96, -7.88, 35.69], [-2.96, -7.88, 33.58], [-8.75, -1.51, 33.55], [-8.76, -1.51, 31.42], [-2.96, -7.89, 31.47], [-2.97, -7.9, 29.35], [-8.77, -1.51, 29.31], [-8.81, -1.51, 27.24], [-3.0, -7.89, 27.24], [-5.86, -6.97, 37.68], [-3.92, -6.06, 37.87], [-3.93, -6.06, 35.67], [-5.86, -6.97, 35.69], [-5.86, -6.97, 33.58], [-3.93, -6.06, 33.55], [-3.93, -6.06, 31.43], [-5.86, -6.97, 31.49], [-5.86, -6.99, 29.39], [-3.93, -6.06, 29.34], [-3.94, -6.05, 27.35], [-5.86, -6.97, 27.32], [-8.75, -6.06, 37.68], [-6.82, -5.15, 37.87], [-6.82, -5.15, 35.67], [-8.75, -6.06, 35.69], [-8.76, -6.06, 33.58], [-6.82, -5.15, 33.55], [-6.82, -5.15, 31.43], [-8.76, -6.06, 31.47], [-8.77, -6.06, 29.35], [-6.82, -5.15, 29.34], [-6.81, -5.15, 27.35], [-8.71, -6.05, 27.24], [-3.92, -10.61, 37.68], [-9.72, -4.24, 37.87], [-9.72, -4.24, 35.67], [-3.92, -10.61, 35.69], [-3.93, -10.61, 33.58], [-9.72, -4.24, 33.55], [-9.72, -4.24, 31.41], [-3.93, -10.62, 31.45], [-3.93, -10.63, 29.37], [-9.73, -4.25, 29.3], [-9.68, -4.22, 27.29], [-3.89, -10.58, 26.69], [-2.96, 1.22, 37.68], [-4.89, -8.79, 37.87], [-4.89, -8.79, 35.67], [-2.96, 1.22, 35.69], [-2.96, 1.22, 33.58], [-4.89, -8.79, 33.55], [-4.9, -8.8, 31.42], [-2.96, 1.22, 31.46], [-2.94, 1.2, 29.32], [-4.89, -8.82, 29.3], [-4.92, -8.76, 27.27], [-2.98, 1.22, 27.14], [-5.86, 2.13, 37.68], [-7.79, -7.88, 37.87], [-7.79, -7.88, 35.67], [-5.86, 2.13, 35.69], [-5.86, 2.14, 33.58], [-7.79, -7.88, 33.55], [-7.79, -7.89, 31.43], [-5.86, 2.13, 31.48], [-5.86, 2.15, 29.36], [-7.79, -7.89, 29.33], [-7.78, -7.89, 27.33], [-5.86, 2.11, 27.2]], "relaxed_positions_A": [[-5.8, -3.14, 7.54], [-7.73, -4.24, 6.93], [-7.73, -5.46, 8.95], [-5.8, -1.36, 9.05], [-5.79, -2.75, 10.98], [-7.73, -4.12, 10.94], [-7.73, -5.46, 12.89], [-5.8, -1.37, 12.89], [-5.8, -2.73, 14.82], [-7.73, -4.1, 14.82], [-7.73, -5.46, 16.75], [-5.8, -1.37, 16.75], [-5.8, -2.73, 18.69], [-7.73, -4.1, 18.69], [-7.7, -5.47, 20.62], [-5.79, -1.38, 20.64], [-5.81, -2.73, 22.61], [-7.65, -4.19, 22.62], [-7.63, -5.7, 24.48], [-5.83, -1.37, 24.56], [-5.8, 2.33, 7.54], [-7.73, 1.22, 6.93], [-7.73, 0.0, 8.95], [-5.8, 4.1, 9.05], [-5.79, 2.72, 10.98], [-7.73, 1.34, 10.94], [-7.73, 0.0, 12.89], [-9.66, -6.83, 12.89], [-5.8, 2.73, 14.82], [-7.73, 1.37, 14.82], [-7.73, 0.0, 16.75], [-9.66, -6.83, 16.75], [-5.8, 2.73, 18.69], [-7.73, 1.37, 18.69], [-7.73, -0.02, 20.61], [-9.64, -6.81, 20.6], [-5.86, 2.81, 22.56], [-7.72, 1.39, 22.49], [-7.69, 0.15, 24.49], [-5.82, 4.02, 24.56], [-1.94, -3.14, 7.54], [-3.87, -4.24, 6.93], [-3.86, -5.46, 8.95], [-1.93, -1.36, 9.05], [-1.93, -2.75, 10.98], [-3.86, -4.12, 10.94], [-3.86, -5.46, 12.89], [-1.93, -1.37, 12.89], [-1.93, -2.73, 14.82], [-3.86, -4.1, 14.82], [-3.86, -5.46, 16.75], [-1.93, -1.37, 16.75], [-1.93, -2.73, 18.69], [-3.86, -4.1, 18.69], [-3.83, -5.48, 20.59], [-1.93, -1.35, 20.63], [-1.9, -2.73, 22.56], [-3.85, -4.07, 22.53], [-3.75, -5.88, 23.96], [-2.02, -1.39, 24.51], [-5.8, -8.6, 7.54], [-3.87, 1.22, 6.93], [-3.86, 0.0, 8.95], [-5.8, -6.83, 9.05], [-5.79, -8.21, 10.98], [-3.86, 1.34, 10.94], [-3.86, 0.0, 12.89], [-5.8, -6.83, 12.89], [-5.8, -8.2, 14.82], [-3.86, 1.37, 14.82], [-3.86, 0.0, 16.75], [-5.8, -6.83, 16.75], [-5.8, -8.2, 18.69], [-3.86, 1.37, 18.69], [-3.87, 0.01, 20.6], [-5.76, -6.84, 20.6], [-5.68, -8.24, 22.5], [-3.87, 1.49, 22.48], [-3.9, -0.24, 23.99], [-5.62, -7.09, 24.53], [-9.66, -3.14, 7.54], [-3.87, -9.7, 6.93], [-3.86, -10.92, 8.95], [-9.66, -1.36, 9.05], [-9.66, -2.75, 10.98], [-3.86, -9.59, 10.94], [0.0, 0.0, 12.89], [-9.66, -1.37, 12.89], [-9.66, -2.73, 14.82], [-3.86, -9.56, 14.82], [0.0, 0.0, 16.75], [-9.66, -1.37, 16.75], [-9.66, -2.73, 18.69], [-3.86, -9.56, 18.69], [-3.84, -10.93, 20.65], [-9.65, -1.42, 20.66], [-9.58, -2.82, 22.62], [-3.8, -9.65, 22.66], [-0.05, -0.06, 24.68], [-9.47, -1.41, 24.49], [-1.18, -2.39, 37.57], [-6.97, 3.98, 37.76], [-6.98, 3.98, 35.56], [-1.18, -2.4, 35.58], [-1.18, -2.39, 33.47], [-6.98, 3.98, 33.44], [-6.97, 3.97, 31.31], [-1.18, -2.39, 31.36], [-1.17, -2.38, 29.23], [-6.97, 3.99, 29.19], [-6.86, 3.93, 27.1], [-1.13, -2.41, 27.16], [-4.08, -1.48, 37.57], [-2.14, -0.57, 37.76], [-2.15, -0.57, 35.56], [-4.08, -1.48, 35.58], [-4.08, -1.48, 33.47], [-2.15, -0.57, 33.44], [-2.14, -0.57, 31.29], [-4.08, -1.48, 31.36], [-4.06, -1.48, 29.23], [-2.14, -0.57, 29.16], [-2.19, -0.63, 27.07], [-4.06, -1.49, 27.16], [-6.97, -0.57, 37.57], [-5.04, 0.34, 37.76], [-5.05, 0.34, 35.56], [-6.97, -0.57, 35.58], [-6.98, -0.57, 33.47], [-5.04, 0.34, 33.44], [-5.04, 0.34, 31.3], [-6.98, -0.57, 31.36], [-7.0, -0.6, 29.23], [-5.04, 0.34, 29.2], [-5.05, 0.34, 27.2], [-6.99, -0.58, 27.18], [-2.15, -5.13, 37.57], [-7.94, 1.25, 37.76], [-7.94, 1.25, 35.56], [-2.15, -5.13, 35.58], [-2.15, -5.13, 33.47], [-7.94, 1.25, 33.44], [-7.93, 1.25, 31.33], [-2.14, -5.13, 31.36], [-2.13, -5.12, 29.24], [-7.94, 1.24, 29.21], [-7.95, 1.24, 27.13], [-2.17, -5.11, 27.11], [-5.04, -4.22, 37.57], [-3.11, -3.3, 37.76], [-3.11, -3.3, 35.56], [-5.04, -4.22, 35.58], [-5.05, -4.21, 33.47], [-3.11, -3.31, 33.44], [-3.11, -3.3, 31.31], [-5.05, -4.21, 31.36], [-5.06, -4.19, 29.25], [-3.11, -3.31, 29.19], [-3.11, -3.32, 27.19], [-5.05, -4.21, 27.05], [-7.94, -3.3, 37.57], [-6.01, -2.39, 37.76], [-6.01, -2.39, 35.56], [-7.94, -3.31, 35.58], [-7.94, -3.3, 33.47], [-6.01, -2.4, 33.44], [-6.01, -2.39, 31.32], [-7.94, -3.3, 31.36], [-7.94, -3.28, 29.24], [-6.0, -2.39, 29.2], [-6.01, -2.36, 27.08], [-7.95, -3.28, 27.09], [-3.11, -7.86, 37.57], [-8.9, -1.48, 37.76], [-8.91, -1.48, 35.56], [-3.11, -7.86, 35.58], [-3.11, -7.86, 33.47], [-8.91, -1.48, 33.44], [-8.92, -1.49, 31.32], [-3.12, -7.86, 31.36], [-3.12, -7.87, 29.23], [-8.93, -1.48, 29.2], [-8.96, -1.49, 27.1], [-3.15, -7.86, 27.15], [-6.01, -6.95, 37.57], [-4.08, -6.04, 37.76], [-4.08, -6.04, 35.56], [-6.01, -6.95, 35.58], [-6.01, -6.95, 33.47], [-4.08, -6.04, 33.44], [-4.08, -6.04, 31.31], [-6.02, -6.95, 31.38], [-6.02, -6.95, 29.27], [-4.08, -6.02, 29.21], [-4.09, -6.03, 27.22], [-6.04, -6.93, 27.23], [-8.91, -6.04, 37.57], [-6.97, -5.13, 37.76], [-6.98, -5.13, 35.56], [-8.91, -6.04, 35.58], [-8.91, -6.04, 33.47], [-6.98, -5.13, 33.44], [-6.97, -5.12, 31.33], [-8.91, -6.04, 31.37], [-8.89, -6.01, 29.24], [-6.98, -5.11, 29.22], [-6.96, -5.11, 27.17], [-8.9, -6.02, 27.2], [-4.08, -10.59, 37.57], [-9.87, -4.21, 37.76], [-9.87, -4.22, 35.56], [-4.08, -10.59, 35.58], [-4.08, -10.59, 33.47], [-9.87, -4.22, 33.44], [-9.88, -4.21, 31.3], [-4.08, -10.59, 31.33], [-4.09, -10.6, 29.23], [-9.88, -4.21, 29.18], [-9.83, -4.19, 27.18], [-4.01, -10.57, 26.62], [-3.11, 1.25, 37.57], [-5.04, -8.77, 37.76], [-5.05, -8.77, 35.56], [-3.11, 1.25, 35.58], [-3.11, 1.25, 33.47], [-5.04, -8.77, 33.44], [-5.05, -8.76, 31.3], [-3.11, 1.25, 31.35], [-3.09, 1.23, 29.21], [-5.04, -8.78, 29.16], [-5.11, -8.69, 27.09], [-3.12, 1.25, 27.0], [-6.01, 2.16, 37.57], [-7.94, -7.86, 37.76], [-7.94, -7.86, 35.56], [-6.01, 2.16, 35.58], [-6.01, 2.16, 33.47], [-7.94, -7.86, 33.44], [-7.95, -7.87, 31.31], [-6.01, 2.16, 31.37], [-6.04, 2.15, 29.26], [-7.95, -7.87, 29.2], [-7.97, -7.85, 27.19], [-6.01, 2.13, 27.13]], "largest_force_eV_per_A": 0.051}, "run_times": ["structure search with the learned potential PET-MAD and D3 (244 atoms): 550 s on 16 vCPUs (AMD EPYC).", "r²SCAN+rVV10 potentials and edges of a bulk crystal in our DFT code (2 atoms): 12 s on 16 vCPUs (AMD EPYC).", "HSE06 band edges of a bulk crystal in our DFT code (2 atoms): 4 s on 16 vCPUs (AMD EPYC).", "r²SCAN+rVV10 relaxation of a slab in our DFT code, 4 runs (100 to 244 atoms): 28 to 1,930 s each on 16 vCPUs (AMD EPYC).", "r²SCAN+rVV10 single point of a slab in our DFT code (244 atoms): 341 s on 60 vCPUs (AMD EPYC).", "r²SCAN+rVV10 single point of a slab in our DFT code, 2 runs (100 to 144 atoms): 57 to 175 s each on 16 vCPUs (AMD EPYC)."]}